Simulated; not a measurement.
{"material": "Im-3m Nb(110) on P-4m2 InGaP₂(100) [zincblende (110)]", "family": "metals on semiconductors and insulators", "design": {"substrate": "InGaP2", "film": "Nb", "fit": 1}, "method": "One abrupt interface between two stoichiometric slabs in vacuum, at 0 K, with the film strained to the substrate. Indices are on the axes of each space group's standard setting. Each crystal was relaxed beforehand in r²SCAN+rVV10 in VASP. The learned potential PET-MAD ranked its faces and endings, and with D3 chose the arrangement, and but for magnetic metals and some other magnets set the film's thinning and inner displacements and each slab's far face, which DFT holds as they are. r²SCAN+rVV10 in our DFT code (PAW, 480 eV, dipole correction) relaxed up to 6 Å on each side of the interface, and the same atoms of each slab alone, for up to three pairs of endings. The values are those of the pair with the highest work of separation less the cost of its two cuts, which is the potential's less what the bare slabs gain in DFT. Band edges are those of the unstrained bulk crystals in HSE06, plus any spin–orbit shift from r²SCAN in VASP, lined up by the atoms' potentials in each slab's middle, and followed to the interface along any field there.", "check_against_measurements": {"summary": "The barriers were compared with published measurements on 249 pairs, whatever face was measured and with a pair's two barriers related by its measured gap, and were 0.45 eV off for electrons and 0.53 for holes (root mean square), with the largest misses on wide gaps. Their differences between two substrates under one metal beat predicting none, though for electrons only narrowly without the gaps of over 5 eV, but those between two metals on one substrate didn't: they were 0.44 eV off against 0.38, though 70% of those measured at 0.2 eV or more had the right sign. The works were compared with those of 62 pairs, mostly from liquid drops on ceramics or glass and then raised by 28% (the median by which the solid metals' calculated surface energies exceed their liquids' measured surface tensions), and were 0.76 J/m² too high on average, most of all on nitrides, SiC and diamond, and their differences were worse than predicting none (1.04 against 0.54 J/m²). The dipole is unchecked. Where two metals' barriers were calculated to differ by 0.65 eV or more, the measured difference was typically a third of that, so a ranking of metals is the calculation's, and may not hold in real contacts. The 25 electron barriers that were calculated at 0.6 eV or less, with 1.5 eV or more for holes, were 0.5 eV too low on average. About a fifth of the library was added after this comparison: most of its magnets, ordered alloys and semimetals, every crystal of over 24 atoms, and those with Pr, Nd or a noble gas. Eleven electron barriers with those metals, seven of them Cr's, were then 0.77 eV off, or 0.43 without Cr on BN, which was 2.2 eV too low. Three more were stopped unfinished.", "properties": {"electron barrier": {"bar": "missed, with an error in a change of substrate of 0.63 eV, against a bar of 0.40 and 1.31 for predicting no change", "least_change_taken_as_resolved": "0.65 eV"}, "hole barrier": {"bar": "missed, with an error in a change of substrate of 0.80 eV, against a bar of 0.40 and 1.71 for predicting no change", "least_change_taken_as_resolved": "0.8 eV"}}, "failed": {"a barrier's change between two metals on one substrate": "an error of 0.44 eV, against a bar of 0.40 and 0.38 for predicting no change", "work of separation": "an error in a change of 1.04 J/m², against a bar of 0.45 and 0.54 for predicting no change"}}, "known_limit": "Against measurements of liquid metals on crystals with a gap, this method's works of separation did worse than predicting no change. They are those of ideal, clean faces, and can be many times the measured ones, above all on diamond, SiC and nitrides.", "warnings": ["Under this face, InGaP₂'s ordered cell has planes with unlike shares of In and Ga, where a random alloy's are alike. So its bare levels and the values belong to this ordering and ending, and needn't be the alloy's.", "InGaP₂ is a small ordered cell, which stands for a crystal whose mixed atoms are usually disordered. Its gap and band edges may differ from a random one's by a few tenths of an eV.", "Nothing tests how far the two crystals would react in time, or whether this interface could be grown. Other faces, endings or oxygen contents can give very different values."], "caution": "Some of these results are doubtful; see the notes after them.", "substrate": {"formula": "InGaP2", "space_group": "P-4m2", "lattice_lengths_A": [3.985, 3.985, 5.709], "face": "(100)", "cells_in_the_ending": 1, "outer_planes_before_relaxing": "GaP, InP at 2.0 Å", "on_the_relaxed_bare_face": "each element's outermost atom lies at a depth of 0.0 Å for P, 0.7 Å for Ga and 2.1 Å for In", "hse06_gap_eV": 1.78, "r2scan_rvv10_gap_without_spin_orbit_coupling_eV": 1.39, "spin_orbit_coupling_included": true, "bare_ionisation_energy_eV": 5.76, "bare_electron_affinity_eV": 3.98}, "film": {"formula": "Nb", "space_group": "Im-3m", "lattice_lengths_A": [3.294, 3.294, 3.294], "face": "(110)", "cells_in_the_ending": 1, "outer_planes_before_relaxing": "Nb, Nb at 2.3 Å", "note": "The lattice lengths are the unstrained crystal's, and the bare levels the strained film's.", "bare_work_function_eV": 4.72}, "fit": "6 cells of Nb(110) on 2 of InGaP₂(100), with [1-1-1] along [001], in 45.5 Å² and 78 atoms; the film is strained by +0.1% and −1.2% in the plane and +1.1% along its normal", "values": {"electron_barrier_eV": 0.56, "hole_barrier_eV": 1.22, "work_of_separation_J_per_m2": 2.86, "shortest_distance_across_A": 2.39, "interface_dipole_eV": 0.19}, "standard_errors": {}, "definitions": {"electron_barrier_eV": "The substrate's conduction edge less the Fermi level.", "hole_barrier_eV": "The Fermi level less the substrate's valence edge.", "work_of_separation_J_per_m2": "The energy to part the interface into two relaxed slabs, with the film still strained.", "shortest_distance_across_A": "The shortest distance between an atom of the substrate and one of the film.", "interface_dipole_eV": "How far joining raises the film's levels against the substrate's, from where a common vacuum level puts them."}, "search": ["the learned potential PET-MAD, with D3's dispersion, relaxed 32 placings of 2 pairs of endings, and has a work of separation of 2.74 J/m² for this one", "InGaP₂ ends, before relaxing and in one cell of its face, in GaP, InP at 2.0 Å", "InGaP₂'s indices are on its ordered cell's axes, and its (100) is the (110) face of its parent zincblende"], "other_endings": ["in the same DFT with InGaP₂ ending in InP, GaP at 2.0 Å, which ranks 0.19 J/m² behind: electron barrier 0.77 eV, hole barrier 1.01 eV, dipole +0.31 eV and work of separation 2.68 J/m², with a bare ionisation energy of 5.42 eV for InGaP₂ and Nb–P nearest across (its joined cell's furthest atom, of P, moved 0.87 Å)"], "bonding": "shortest distance across 2.39 Å (Nb–P, the film's atom first); contacts within 1.17 times their covalent radii and 0.7 Å of both atoms' shortest: Nb–P 17.6 per nm² at 2.39–3.13 Å, Nb–Ga 11.0 per nm² at 2.58–2.84 Å", "structure": {"cell_A": [[0.0, 5.709, 0.0], [-7.969, 0.0, 0.0], [0.0, 0.0, 48.0]], "symbols": "In P Ga P In P Ga P In P Ga P In P Ga P In P Ga P In P Ga P In P Ga P In P Ga P In P Ga P In P Ga P In P Ga P In P Ga P Nb Nb Nb Nb Nb Nb Nb Nb Nb Nb Nb Nb Nb Nb Nb Nb Nb Nb Nb Nb Nb Nb Nb Nb Nb Nb Nb Nb Nb Nb", "substrate_atoms": 48, "positions_from_the_learned_potential_A": [[-3.99, 5.31, 7.76], [-2.0, 3.95, 7.2], [-1.99, 2.84, 9.31], [-3.98, 1.53, 9.34], [-3.98, 5.7, 11.37], [-1.99, 4.13, 11.34], [-1.99, 2.85, 13.34], [-3.98, 1.55, 13.34], [-3.98, 0.0, 15.33], [-1.99, 4.16, 15.33], [-1.99, 2.85, 17.32], [-3.98, 1.55, 17.32], [-3.98, 0.0, 19.31], [-1.99, 4.16, 19.31], [-1.99, 2.85, 21.31], [-3.98, 1.55, 21.31], [-3.98, 0.0, 23.3], [-1.99, 4.16, 23.3], [-1.99, 2.86, 25.26], [-3.98, 1.53, 25.37], [-4.03, 5.63, 27.33], [-1.91, 4.27, 27.16], [-1.53, 3.5, 29.3], [-4.07, 0.06, 29.85], [-0.01, 5.31, 7.76], [-5.98, 3.95, 7.2], [-5.98, 2.84, 9.31], [-7.97, 1.53, 9.34], [-7.97, 5.7, 11.37], [-5.98, 4.13, 11.34], [-5.98, 2.85, 13.34], [0.0, 1.55, 13.34], [0.0, 0.0, 15.33], [-5.98, 4.16, 15.33], [-5.98, 2.85, 17.32], [0.0, 1.55, 17.32], [0.0, 0.0, 19.31], [-5.98, 4.16, 19.31], [-5.98, 2.85, 21.31], [0.0, 1.55, 21.31], [0.0, 0.0, 23.3], [-5.98, 4.16, 23.3], [-5.98, 2.82, 25.22], [-0.01, 1.58, 25.26], [-7.86, 0.12, 27.27], [-6.03, 4.1, 27.17], [-6.67, 3.45, 29.32], [-7.2, 1.05, 29.63], [-0.28, 5.71, 40.8], [-1.61, 4.76, 38.56], [-0.28, 0.0, 36.2], [-1.61, 4.76, 33.87], [-0.32, 5.63, 31.49], [-2.94, 0.95, 40.8], [-4.26, 0.0, 38.56], [-2.93, 0.95, 36.2], [-4.27, 0.02, 33.84], [-2.82, 1.1, 31.59], [-5.59, 1.9, 40.8], [-6.92, 0.96, 38.56], [-5.59, 1.91, 36.2], [-6.91, 0.95, 33.79], [-5.52, 1.88, 31.38], [-0.28, 2.85, 40.8], [-1.61, 1.91, 38.56], [-0.28, 2.86, 36.2], [-1.58, 1.91, 33.89], [-0.29, 2.79, 31.43], [-2.94, 3.81, 40.8], [-4.26, 2.86, 38.56], [-2.93, 3.81, 36.2], [-4.28, 2.87, 33.84], [-2.98, 3.94, 31.55], [-5.59, 4.76, 40.8], [-6.92, 3.81, 38.56], [-5.59, 4.76, 36.2], [-6.92, 3.8, 33.84], [-5.64, 4.76, 31.45]], "relaxed_positions_A": [[-3.99, 5.31, 7.76], [-2.0, 3.95, 7.2], [-1.99, 2.84, 9.31], [-3.98, 1.53, 9.34], [-3.98, 5.7, 11.37], [-1.99, 4.13, 11.34], [-1.99, 2.85, 13.34], [-3.98, 1.55, 13.34], [-3.98, 0.0, 15.33], [-1.99, 4.16, 15.33], [-1.99, 2.85, 17.32], [-3.98, 1.55, 17.32], [-3.98, 0.0, 19.31], [-1.99, 4.16, 19.31], [-1.99, 2.85, 21.31], [-3.98, 1.55, 21.31], [-3.98, 0.0, 23.3], [-1.99, 4.16, 23.3], [-2.0, 2.85, 25.27], [-3.99, 1.52, 25.37], [-4.02, 5.62, 27.35], [-1.91, 4.24, 27.16], [-1.55, 3.43, 29.3], [-4.1, 0.06, 29.86], [-0.01, 5.31, 7.76], [-5.98, 3.95, 7.2], [-5.98, 2.84, 9.31], [-7.97, 1.53, 9.34], [-7.97, 5.7, 11.37], [-5.98, 4.13, 11.34], [-5.98, 2.85, 13.34], [0.0, 1.55, 13.34], [0.0, 0.0, 15.33], [-5.98, 4.16, 15.33], [-5.98, 2.85, 17.32], [0.0, 1.55, 17.32], [0.0, 0.0, 19.31], [-5.98, 4.16, 19.31], [-5.98, 2.85, 21.31], [0.0, 1.55, 21.31], [0.0, 0.0, 23.3], [-5.98, 4.16, 23.3], [-5.99, 2.82, 25.24], [-0.01, 1.57, 25.27], [-7.87, 0.12, 27.31], [-6.03, 4.1, 27.17], [-6.64, 3.44, 29.33], [-7.2, 1.09, 29.65], [-0.26, 5.75, 40.75], [-1.59, 4.81, 38.51], [-0.25, 0.05, 36.15], [-1.59, 4.8, 33.87], [-0.33, 5.64, 31.52], [-2.92, 1.0, 40.75], [-4.24, 0.05, 38.51], [-2.91, 1.0, 36.15], [-4.26, 0.05, 33.88], [-2.83, 1.12, 31.59], [-5.57, 1.95, 40.75], [-6.9, 1.0, 38.51], [-5.57, 1.95, 36.15], [-6.9, 0.99, 33.82], [-5.5, 1.92, 31.45], [-0.26, 2.9, 40.75], [-1.59, 1.95, 38.51], [-0.25, 2.9, 36.15], [-1.58, 1.94, 33.88], [-0.28, 2.81, 31.46], [-2.92, 3.85, 40.75], [-4.24, 2.9, 38.51], [-2.91, 3.85, 36.15], [-4.25, 2.91, 33.86], [-2.99, 3.94, 31.52], [-5.57, 4.8, 40.75], [-6.9, 3.85, 38.51], [-5.57, 4.81, 36.15], [-6.91, 3.84, 33.84], [-5.67, 4.77, 31.48]], "largest_force_eV_per_A": 0.048}, "notes_on_the_results": {"warnings": ["The joined cell has rearranged, moving an atom of P in InGaP₂ by 1.6 Å, and another search could end elsewhere.", "The crystals have begun to react or mix, and the values include that. These atoms have lost at least half of their shortest bonds to their own crystal, and are bonded to the other: 1 Ga of InGaP₂ (from P to Nb) and 1 P of InGaP₂ (from Ga to Nb)."]}, "run_times": ["structure search with the learned potential PET-MAD and D3 (78 atoms): 162 s on 16 vCPUs (AMD EPYC).", "r²SCAN+rVV10 potentials and edges of a bulk crystal in our DFT code (4 atoms): 5 s on 16 vCPUs (AMD EPYC).", "HSE06 band edges of a bulk crystal in our DFT code (4 atoms): 8 s on 16 vCPUs (AMD EPYC).", "r²SCAN+rVV10 relaxation of a slab in our DFT code, 5 runs (30 to 78 atoms): 52 to 173 s each on 16 vCPUs (Intel Xeon).", "r²SCAN+rVV10 single point of a slab in our DFT code, 5 runs (30 to 78 atoms): 21 to 176 s each on 16 vCPUs (Intel Xeon)."]}